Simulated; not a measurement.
{"formula": "Fr3SbH2", "space_group": "P-1", "property": "Bader charges", "method": {"name": "r²SCAN+rVV10, with Bader's analysis of the density", "program": "our DFT code", "known_error": "In our tests on over 100 crystals, our DFT code's and VASP's mean charges of an element differed by 0.01 e in the median, and by about 0.3 e at most, in perchlorates, where our DFT code's match a calculation with all the electrons."}, "notes": ["Sites are numbered by element in the order of the structure's list, and are given only where an element's atoms differ by 0.05 e or more.", "A Bader charge is not an oxidation state: in a salt it's usually smaller, and in an alloy it also counts how the atoms share the space.", "Our own script averages the atoms' charges, and gives any maximum of the density on a bond between two like atoms of a non-metal or metalloid to those atoms.", "The values leave out spin–orbit coupling.", "The remaining notes are on the crystal's structure and ground state.", "Nearly all the compounds of Fr from which the hull is built are copies of like elements' compounds, so a missing competing phase is likelier than usual.", "The gap in r²SCAN+rVV10 is typically 20 to 30% too narrow, by our tests."], "values": {"mean_charges_e": {"Fr": 0.7, "Sb": -0.94, "H": -0.59}, "charges_of_unlike_sites_e": {"H1": -0.75, "H2": -0.42}, "mean_basin_volumes_Å3": {"Fr": 47.0, "Sb": 58.2, "H": 16.0}}, "structure": {"cell": {"a": 5.199, "b": 6.185, "c": 14.52, "alpha": 93.75, "beta": 90.36, "gamma": 90.01}, "sites": [["Fr", "2i", 0.2513, 0.2644, 0.0923], ["Fr", "2i", 0.2519, 0.69, 0.6532], ["Fr", "2i", 0.2498, 0.7994, 0.387], ["Sb", "2i", 0.244, 0.2205, 0.8203], ["H", "2i", 0.2498, 0.2847, 0.4661], ["H", "2i", 0.4211, 0.7766, 0.1746]], "relaxed_in": "r²SCAN+rVV10", "starting_structure": "a guess, made by putting other elements into another crystal's structure, with its cell estimated from like compounds, by learned potentials and a fit to DFT's volumes"}, "ground_state": {"method": "r²SCAN+rVV10", "program": "our DFT code", "energy_above_hull_meV_per_atom": 7, "magnetic_order": "none"}, "run_times": {"this_property": ["Our DFT code, r²SCAN+rVV10 single point with Bader charges (12 atoms, 96 k-points): 16 s on 16 vCPUs (AMD EPYC)."]}}